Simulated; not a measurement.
{"material": "amorphous Si₆₄Mg₃₆ oxynitride with 12% N", "family": "silicate, aluminate and oxynitride glasses", "design": {"Al": 0, "Mg": 36, "Sr": 0, "La": 0, "Y": 0, "Sc": 0, "Ta": 0, "Ti": 0, "nitrogen": 12}, "nominal_atomic_percent": {"Si": 25.13, "Mg": 14.13, "O": 53.45, "N": 7.29}, "method": "One small cell of this glass, which a learned potential quenched from the melt. r²SCAN in the DFT code relaxed the atoms without spin, in a cell whose volume the potential had set, and HSE06 was run on the result. A gap lies between a cell's highest filled and lowest empty levels at Γ, so tail and defect states count. The formation energy is from the elements' crystals and O₂ and N₂ molecules, with no correction. The quench is many orders of magnitude faster than any real melt's, and the glass has no hydrogen or pores, so a deposited film may be denser or lighter. This composition may crystallise, unmix or lose nitrogen when it is really melted.", "check_against_measurements": "None of these values has been checked against measurements.", "atoms_in_the_cell": {"Mg": 12, "N": 6, "O": 43, "Si": 20}, "shows_crystalline_order": false, "formation_energy_ev_per_atom": -2.674, "r2scan_gap_ev": 4.311, "hse06_gap_ev": 5.263, "relaxation": {"converged": true, "steps": 6, "energy_change_ev": -0.084, "largest_force_left_ev_per_angstrom": 0.038}, "structure_from_the_learned_potential": {"cubic_cell_side_angstrom": 10.12, "positions_angstrom": {"Mg": [[4.089, 8.98, 1.045], [6.112, 1.133, 9.721], [8.82, 6.577, 0.002], [0.735, 9.946, 6.15], [0.905, 6.59, 6.012], [7.17, 3.427, 0.014], [6.4, 6.783, 4.984], [0.185, 2.931, 6.845], [7.194, 5.278, 2.176], [3.928, 8.696, 4.868], [2.288, 1.454, 0.138], [1.525, 8.229, 8.357]], "N": [[4.967, 6.983, 8.394], [0.258, 2.879, 0.407], [3.551, 2.021, 8.569], [0.465, 6.862, 4.077], [4.01, 4.716, 9.789], [7.33, 8.559, 5.44]], "O": [[4.687, 9.65, 7.461], [7.992, 3.55, 6.396], [2.072, 9.959, 7.56], [1.694, 3.901, 8.393], [9.435, 5.038, 9.122], [2.979, 3.077, 1.444], [8.33, 5.276, 4.262], [1.542, 5.192, 0.535], [7.808, 0.939, 4.186], [0.075, 1.568, 5.418], [8.113, 3.647, 1.729], [8.786, 6.399, 1.967], [0.24, 4.399, 2.811], [5.628, 2.741, 5.753], [9.958, 1.612, 8.182], [9.829, 1.826, 2.773], [3.646, 0.705, 1.441], [2.451, 8.814, 10.057], [5.619, 2.428, 1.08], [1.205, 8.681, 2.182], [5.575, 9.373, 9.833], [2.383, 6.857, 7.259], [0.043, 4.822, 6.173], [1.984, 8.882, 4.877], [7.252, 8.363, 8.096], [3.928, 4.699, 7.197], [5.844, 6.122, 3.237], [5.393, 0.216, 4.771], [0.508, 0.367, 0.343], [6.42, 2.742, 8.406], [6.679, 5.452, 0.101], [4.097, 8.141, 2.993], [3.422, 5.484, 2.38], [4.83, 7.004, 0.913], [4.323, 2.292, 3.524], [7.195, 0.93, 6.657], [0.051, 7.958, 9.851], [9.864, 9.58, 4.053], [3.42, 1.307, 5.918], [9.794, 8.172, 6.895], [8.058, 1.435, 10.088], [4.562, 6.958, 5.73], [7.87, 6.267, 6.573]], "Si": [[4.524, 6.681, 2.513], [3.938, 6.363, 7.114], [0.977, 8.918, 0.622], [3.436, 0.707, 7.481], [5.189, 5.98, 9.778], [3.394, 3.739, 8.432], [0.632, 4.298, 9.613], [6.983, 0.048, 5.274], [4.281, 2.108, 1.904], [0.889, 8.435, 3.747], [4.668, 1.706, 4.967], [9.433, 1.029, 4.099], [6.8, 2.508, 6.875], [5.622, 8.607, 8.409], [2.985, 4.667, 1.051], [9.634, 5.815, 3.23], [9.606, 1.5, 9.724], [8.603, 4.967, 5.867], [8.158, 7.948, 6.771], [9.637, 3.205, 1.953]]}}, "structure_relaxed_by_dft": {"cubic_cell_side_angstrom": 10.12, "positions_angstrom": {"Mg": [[4.08, 8.991, 1.039], [6.162, 1.139, 9.753], [8.808, 6.56, 0.034], [0.716, 9.947, 6.154], [0.927, 6.598, 5.986], [7.252, 3.449, 10.087], [6.419, 6.804, 4.944], [0.19, 2.949, 6.82], [7.175, 5.215, 2.178], [3.916, 8.703, 4.878], [2.25, 1.534, 0.194], [1.544, 8.19, 8.374]], "N": [[4.959, 6.996, 8.399], [0.295, 2.859, 0.413], [3.503, 2.029, 8.556], [0.445, 6.861, 4.063], [3.996, 4.729, 9.8], [7.349, 8.568, 5.409]], "O": [[4.683, 9.654, 7.453], [7.987, 3.556, 6.398], [2.071, 9.938, 7.56], [1.691, 3.942, 8.401], [9.404, 5.0, 9.178], [2.983, 3.098, 1.464], [8.314, 5.273, 4.277], [1.52, 5.195, 0.562], [7.815, 0.969, 4.16], [0.075, 1.588, 5.405], [8.13, 3.617, 1.722], [8.757, 6.361, 1.98], [0.221, 4.371, 2.85], [5.617, 2.73, 5.775], [9.974, 1.641, 8.161], [9.86, 1.777, 2.75], [3.623, 0.716, 1.441], [2.454, 8.722, 10.08], [5.613, 2.441, 1.07], [1.164, 8.729, 2.197], [5.571, 9.388, 9.833], [2.401, 6.853, 7.238], [0.022, 4.856, 6.206], [1.977, 8.85, 4.883], [7.24, 8.394, 8.076], [3.947, 4.703, 7.194], [5.836, 6.096, 3.226], [5.403, 0.219, 4.765], [0.542, 0.338, 0.263], [6.446, 2.729, 8.405], [6.686, 5.454, 0.086], [4.124, 8.153, 3.0], [3.403, 5.525, 2.382], [4.834, 7.01, 0.913], [4.349, 2.294, 3.517], [7.219, 0.93, 6.638], [0.043, 7.932, 9.865], [9.848, 9.571, 4.132], [3.411, 1.287, 5.898], [9.782, 8.156, 6.892], [8.089, 1.425, 10.085], [4.585, 6.97, 5.73], [7.824, 6.281, 6.559]], "Si": [[4.531, 6.693, 2.507], [3.953, 6.371, 7.108], [0.984, 8.897, 0.62], [3.418, 0.709, 7.476], [5.187, 5.984, 9.778], [3.391, 3.747, 8.434], [0.631, 4.298, 9.632], [7.001, 0.058, 5.246], [4.284, 2.111, 1.893], [0.864, 8.437, 3.756], [4.671, 1.703, 4.964], [9.439, 1.024, 4.097], [6.81, 2.498, 6.876], [5.612, 8.624, 8.41], [2.972, 4.688, 1.071], [9.619, 5.802, 3.232], [9.629, 1.488, 9.701], [8.585, 4.98, 5.883], [8.149, 7.959, 6.756], [9.655, 3.176, 1.963]]}}, "run_times": ["a learned potential's quench at 7 K/ps in LAMMPS, 4 melts to a run, 4 runs (398 to 402 atoms): 3,398 to 5,217 s each on 4 vCPUs (AMD EPYC).", "a learned potential's quench of 6 small cells in LAMMPS (79 atoms): 239 s on 4 vCPUs (AMD EPYC).", "r²SCAN relaxation, 6 runs (79 to 82 atoms): 17 to 56 s each on 16 vCPUs (AMD EPYC, Intel Xeon).", "r²SCAN single point, 6 runs (79 to 82 atoms): 6 to 11 s each on 16 vCPUs (Intel Xeon).", "HSE06 single point, 6 runs (79 to 82 atoms): 19 to 32 s each on 16 vCPUs (Intel Xeon)."]}